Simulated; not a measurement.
{"series": "The midpoint of the slip by 1/6[1 1 -2] on (1 1 1) in fcc Cu(1−x)Pd(x)", "what_changes": "the composition", "about": "These values are gathered from the members' own records, and the series may have further members that aren't given here. A pair of members is compared in the methods that have both. The methods disagree on it if two put it in opposite orders, each by more than any stated margin, and it's otherwise too close to tell if one is within that margin. Signs are counted likewise. A percentage is null where the mean size is within the margin. Agreement between methods doesn't show that they're right.", "quantities": [{"quantity": "the fault's energy, in mJ/m²", "methods_and_checks": ["r²SCAN relaxed a member in our DFT code, with plane waves and PAW, and any other functional is a single point on that structure, scaled to its own volume but for HSE06 and TASK. The energy of slip hasn't been checked against measurements."], "members": [{"member": "x = 0", "r2SCAN": 185.0, "PBEsol": 190.0, "RPBE": 151.0}, {"member": "x = 0.083", "note": "Its 3 quasirandom cells span 1.8 mJ/m².", "r2SCAN": 180.0, "PBEsol": 187.0, "RPBE": 151.0}, {"member": "x = 0.25", "note": "Its 3 quasirandom cells span 2.8 mJ/m².", "r2SCAN": 167.0, "PBEsol": 180.0, "RPBE": 145.0, "r2SCAN in VASP": 163.0}, {"member": "x = 0.5", "note": "Its 3 quasirandom cells span 9.0 mJ/m².", "r2SCAN": 171.0, "PBEsol": 194.0, "RPBE": 156.0}, {"member": "x = 0.75", "note": "Its 3 quasirandom cells span 4.2 mJ/m².", "r2SCAN": 202.0, "PBEsol": 232.0, "RPBE": 181.0}], "agreement": {"margin": 3.0, "all methods": {"on_each_member's_sign": {"agree": 5, "disagree": 0}, "on_each_pair's_order": {"agree": 7, "disagree": 2, "too_close_to_tell": 1}}, "PBEsol against r2SCAN": {"on_each_member's_sign": {"agree": 5, "disagree": 0}, "on_each_pair's_order": {"agree": 7, "disagree": 2, "too_close_to_tell": 1}, "mean_difference": 15.6, "mean_absolute_difference_as_percent_of_the_mean_size": 8.6, "mean_absolute_difference_in_changes_between_members_as_percent_of_their_mean_size": 78.6}, "RPBE against r2SCAN": {"on_each_member's_sign": {"agree": 5, "disagree": 0}, "on_each_pair's_order": {"agree": 7, "disagree": 2, "too_close_to_tell": 1}, "mean_difference": -24.2, "mean_absolute_difference_as_percent_of_the_mean_size": 13.4, "mean_absolute_difference_in_changes_between_members_as_percent_of_their_mean_size": 54.8}}}]}